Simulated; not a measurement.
{"formula": "BiSb2", "space_group": "Cm", "property": "plasma frequency and Fermi velocity", "method": {"name": "r²SCAN+rVV10", "program": "The DFT code and BoltzTraP2 26.3.1", "known_error": "In our tests on 28 metals, its plasma frequencies missed the measured ones by 13% in the median and were mostly too high, most of all in the magnets Fe and FeSn, at 1.7 and 2.6 times the measured."}, "notes": ["BoltzTraP2 interpolated the bands from 14672 irreducible k-points. The sums over the Fermi surface are at 300 K, without spin–orbit coupling. The plasma frequency is Drude's, unscreened. All electrons are taken to have one mean free path λ, which isn't calculated. Correlations that make electrons heavier are left out."], "caution": "Some of these results are doubtful; see the notes after them.", "values": {"plasma_frequency_eV": 1.0, "rms_fermi_velocity_1e5_m_per_s": 5.2, "resistivity_times_mean_free_path_1e-16_ohm_m2": 271, "lowest_plasma_frequency_eV": 0.88, "highest_plasma_frequency_eV": 1.15, "resistivity_times_mean_free_path_along_best_axis_1e-16_ohm_m2": 204, "resistivity_times_mean_free_path_along_worst_axis_1e-16_ohm_m2": 353}, "structure": {"cell": {"a": 8.156, "b": 4.403, "c": 10.844, "beta": 92.53}, "sites": [["Bi", "2a", 0, 0, 0], ["Bi", "2a", 0.3347, 0, 0.6608], ["Sb", "2a", 0.045, 0, 0.4813], ["Sb", "2a", 0.3762, 0, 0.1594], ["Sb", "2a", 0.6606, 0, 0.3296], ["Sb", "2a", 0.7119, 0, 0.82]], "relaxed_in": "r²SCAN+rVV10", "starting_structure": "a guess, made by putting other elements into another crystal's structure, and relaxing or resizing it with learned potentials"}, "ground_state": {"method": "r²SCAN+rVV10", "program": "dft", "energy_above_hull_meV_per_atom": 8, "magnetic_order": "none"}, "notes_on_the_results": {"notes": ["The plasma frequency is 1.15 eV at 24° from [10−1], 0.95 along b and 0.88 at 8° from [101], with a root mean square of 1.00. On their own k-mesh, these sums have 0.046 states per eV and atom at the Fermi level.", "The resistivity times λ is 204 × 10⁻¹⁶ Ω m² at 25° from [10−1], 300 along b and 353 at 9° from [101], with a harmonic mean of 271.", "In this method it has few carriers, whose number rests on a slight overlap of the bands, so these figures are only rough.", "The remaining notes are on the crystal's structure and ground state.", "The ground state's bands, in r²SCAN+rVV10, touch or overlap only slightly, and that functional can close a real gap."]}, "run_times": {"this_property": ["r²SCAN+rVV10 single point with band energies, 17 runs (6 atoms, 243 k-points): from 10 s (bands at 124 k-points) to 72 s (bands at 2,935 k-points) on 16 vCPUs (AMD EPYC), summing to 11 min.", "BoltzTraP2, band interpolation and Boltzmann transport, 4 runs (6 atoms, 4 bands): from 5 s (124 irreducible k-points) to 32 s (2,225 irreducible k-points) on 4 vCPUs (AMD EPYC), summing to 54 s.", "BoltzTraP2, band interpolation and Boltzmann transport, 2 runs (6 atoms, 4 bands): 1.9 min (6,510 irreducible k-points) and 12 min (14,672 irreducible k-points) on 32 vCPUs (Intel Xeon).", "Together these used 10 vCPU-hours."]}}